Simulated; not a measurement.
{"material": "F-43m BeSe(110) on C2/m Na₅NpO₆(010)", "family": "junctions of semiconductors and insulators", "design": {"substrate": "Na5NpO6", "film": "BeSe", "fit": 1}, "method": "One abrupt interface between two stoichiometric slabs in vacuum, at 0 K, with the film strained to the substrate. Indices are on the axes of each space group's standard setting. Each crystal was relaxed beforehand in r²SCAN+rVV10 in VASP. The learned potential PET-MAD ranked its faces and endings, and with D3 chose the arrangement, and but for magnetic metals and some other magnets set the film's thinning and inner displacements and each slab's far face, which DFT holds as they are. r²SCAN+rVV10 in our DFT code (PAW, 480 eV, dipole correction) relaxed up to 6 Å on each side of the interface, and the same atoms of each slab alone, for up to three pairs of endings. The values are those of the pair with the highest work of separation less the cost of its two cuts, which is the potential's less what the bare slabs gain in DFT. Band edges are those of the unstrained bulk crystals in HSE06, plus any spin–orbit shift from r²SCAN in VASP, lined up by the atoms' potentials in each slab's middle, and followed to the interface along any field there.", "check_against_measurements": {"summary": "The valence offsets were compared with published measurements on 103 pairs, whatever face was measured, and the conduction offsets on 40, many of them derived from measured gaps. They were 0.91 and 0.93 eV off (root mean square). Half of the valence offsets were within 0.38 eV, but 19 missed by over 1 eV, and the worst by 3.9 eV. Sorted afterwards, those with a face that is said to be made neutral by a partly filled plane, or with a warning of a field, did no better than predicting no change, and those with a gap of over 6 eV were about 1.2 eV off. The work and the dipole are unchecked. About a fifth of the library was added after this comparison: most of its magnets, ordered alloys and semimetals, every crystal of over 24 atoms, and those with Pr, Nd or a noble gas.", "properties": {"valence offset": {"bar": "missed, with a mean error in a change of 0.92 eV, against a bar of 0.35 and 1.76 for predicting no change", "least_change_taken_as_resolved": "0.95 eV"}, "conduction offset": {"bar": "missed, with a mean error in a change of 0.70 eV, against a bar of 0.35 and 1.42 for predicting no change", "least_change_taken_as_resolved": "0.95 eV"}}}, "known_limit": "Our DFT code often warns that a k-mesh, which is shifted off Γ, lacks the crystal's symmetry. For 107 bulk crystals with that warning, the HSE06 gaps were within 0.1 eV of VASP's. Its effect on the slabs is untested.", "warnings": ["Nothing tests how far the two crystals would react in time, or whether this interface could be grown. Other faces, endings or oxygen contents can give very different values."], "substrate": {"formula": "Na5NpO6", "space_group": "C2/m", "lattice_lengths_A": [5.732, 9.861, 5.654], "face": "(010)", "cells_in_the_ending": 1, "outer_planes_before_relaxing": "Na₂, O₂ at 0.3 Å, NaNpO₂ at 1.8 Å", "on_the_relaxed_bare_face": "each element's outermost atom lies at a depth of 0.0 Å for Na, 0.2 Å for O and 1.6 Å for Np", "hse06_gap_eV": 2.94, "r2scan_rvv10_gap_without_spin_orbit_coupling_eV": 1.46, "spin_orbit_coupling_included": true, "bare_ionisation_energy_eV": 5.01, "bare_electron_affinity_eV": 2.07}, "film": {"formula": "BeSe", "space_group": "F-43m", "lattice_lengths_A": [5.156, 5.156, 5.156], "face": "(110)", "cells_in_the_ending": 1, "outer_planes_before_relaxing": "BeSe, BeSe at 1.8 Å", "on_the_relaxed_bare_face": "each element's outermost atom lies at a depth of 0.0 Å for Se and 0.5 Å for Be", "note": "The lattice lengths are the unstrained crystal's, and the bare levels the strained film's.", "hse06_gap_eV": 3.34, "r2scan_rvv10_gap_without_spin_orbit_coupling_eV": 3.06, "spin_orbit_coupling_included": true, "bare_ionisation_energy_eV": 6.56, "bare_electron_affinity_eV": 3.23}, "fit": "3 cells of BeSe(110) on 2 of Na₅NpO₆(010), with [1-1-2] along [101], in 60.9 Å² and 180 atoms; the film is strained by +4.9% and +2.9% in the plane and −1.3% along its normal", "values": {"valence_offset_eV": 1.15, "conduction_offset_eV": 1.54, "work_of_separation_J_per_m2": 0.63, "shortest_distance_across_A": 1.5, "interface_dipole_eV": 2.7, "alignment": "staggered (type II), with the lower conduction edge in Na₅NpO₆ and the higher valence edge in BeSe"}, "standard_errors": {}, "definitions": {"valence_offset_eV": "The film's valence edge less the substrate's.", "conduction_offset_eV": "The film's conduction edge less the substrate's.", "work_of_separation_J_per_m2": "The energy to part the interface into two relaxed slabs, with the film still strained.", "shortest_distance_across_A": "The shortest distance between an atom of the substrate and one of the film.", "interface_dipole_eV": "How far joining raises the film's levels against the substrate's, from where a common vacuum level puts them."}, "search": ["the learned potential PET-MAD, with D3's dispersion, relaxed 32 placings, and has a work of separation of 0.43 J/m² for this one", "Na₅NpO₆ ends, before relaxing and in one cell of its face, in Na₂, O₂ at 0.3 Å, NaNpO₂ at 1.8 Å", "BeSe ends, before relaxing and in one cell of its face, in BeSe, BeSe at 1.8 Å"], "other_endings": [], "bonding": "shortest distance across 1.50 Å (Be–O, the film's atom first); contacts within 1.17 times their covalent radii and 0.7 Å of both atoms' shortest: Be–O 1.6 per nm² at 1.50 Å, Se–Na 6.6 per nm² at 2.68–3.19 Å", "structure": {"cell_A": [[3.682, 5.382, 0.0], [-7.626, 5.382, 0.0], [0.0, 0.0, 56.0]], "symbols": "Na Na O O Na Np O O O O Na Na Na Na O O Na Np O O O O Na Na Na Na O O Na Np O O O O Na Na Na Na O O Na Np O O O O Na Na Na Na O O Na Np O O O O Na Na Na Na O O Na Np O O O O Na Na Na Na O O Na Np O O O O Na Na Na Na O O Na Np O O O O Na Na Na Na O O Na Np O O O O Na Na Na Na O O Na Np O O O O Na Na Be Se Be Se Be Se Be Se Be Se Be Se Be Se Be Se Be Se Be Se Be Se Be Se Be Se Be Se Be Se Be Se Be Se Be Se Be Se Be Se Be Se Be Se Be Se Be Se Be Se Be Se Be Se Be Se Be Se Be Se", "substrate_atoms": 120, "positions_from_the_learned_potential_A": [[-2.96, 8.07, 7.12], [-4.8, 5.38, 7.13], [-6.59, 6.89, 7.27], [-4.97, 9.25, 7.27], [-1.98, 5.39, 8.66], [-5.78, 8.07, 8.67], [0.17, 3.86, 8.66], [-4.11, 6.9, 8.66], [-4.94, 9.26, 10.11], [1.01, 1.51, 10.11], [-4.8, 5.38, 10.31], [-2.96, 8.07, 10.42], [-1.97, 5.38, 11.83], [1.84, 2.69, 11.94], [0.02, 4.2, 12.14], [-3.96, 6.57, 12.14], [-2.96, 8.07, 13.58], [-4.8, 5.38, 13.58], [-6.43, 6.53, 13.58], [2.49, 4.24, 13.58], [-3.96, 6.57, 15.02], [0.02, 4.2, 15.02], [1.84, 2.69, 15.23], [-1.97, 5.38, 15.33], [-2.96, 8.07, 16.76], [-4.8, 5.38, 16.87], [1.01, 1.51, 17.07], [-4.95, 9.26, 17.07], [-1.97, 5.38, 18.51], [1.84, 2.69, 18.51], [0.21, 3.84, 18.51], [-4.15, 6.93, 18.51], [-4.95, 9.26, 19.95], [1.01, 1.51, 19.95], [-4.8, 5.38, 20.16], [-2.96, 8.07, 20.27], [-1.97, 5.38, 21.69], [1.84, 2.69, 21.8], [0.02, 4.2, 22.0], [-3.96, 6.57, 22.0], [-2.96, 8.07, 23.44], [-4.8, 5.38, 23.44], [-6.43, 6.53, 23.44], [2.49, 4.24, 23.44], [-3.96, 6.57, 24.88], [0.02, 4.2, 24.88], [1.84, 2.69, 25.09], [-1.97, 5.38, 25.17], [-2.96, 8.07, 26.61], [-4.8, 5.38, 26.72], [1.0, 1.52, 26.9], [-4.96, 9.26, 26.9], [-0.02, 0.02, 28.37], [1.83, 2.7, 28.34], [0.15, 3.87, 28.38], [-4.12, 6.91, 28.33], [2.63, 3.87, 29.71], [-6.56, 6.88, 29.71], [0.86, 5.39, 29.99], [-2.97, 8.07, 29.87], [-0.99, 2.69, 7.12], [0.85, 5.38, 7.13], [-0.94, 6.89, 7.27], [-3.0, 3.87, 7.27], [-0.01, 0.01, 8.66], [-3.81, 2.69, 8.67], [-1.8, 9.24, 8.66], [-2.13, 1.52, 8.66], [-2.97, 3.88, 10.11], [-0.96, 6.89, 10.11], [0.85, 5.38, 10.31], [-0.98, 2.69, 10.42], [3.68, 5.38, 11.83], [-0.13, 8.07, 11.94], [-5.63, 4.2, 12.14], [1.69, 6.57, 12.14], [-0.99, 2.69, 13.58], [0.86, 5.38, 13.58], [-0.78, 6.53, 13.58], [-3.16, 4.24, 13.58], [1.69, 6.57, 15.02], [-5.63, 4.2, 15.02], [-0.13, 8.07, 15.23], [3.68, 5.38, 15.33], [-0.99, 2.69, 16.76], [0.86, 5.38, 16.87], [-0.97, 6.89, 17.07], [-2.98, 3.87, 17.07], [3.68, 5.38, 18.51], [-0.13, 8.07, 18.51], [-1.77, 9.22, 18.51], [-2.18, 1.54, 18.51], [-2.98, 3.87, 19.95], [-0.97, 6.89, 19.95], [0.86, 5.38, 20.16], [-0.99, 2.69, 20.27], [3.68, 5.38, 21.69], [-0.13, 8.07, 21.8], [-5.63, 4.2, 22.0], [1.69, 6.57, 22.0], [-0.99, 2.69, 23.44], [0.86, 5.38, 23.44], [-0.78, 6.53, 23.44], [-3.16, 4.24, 23.44], [1.69, 6.57, 24.88], [-5.63, 4.2, 24.88], [-0.13, 8.07, 25.09], [3.68, 5.38, 25.17], [-0.99, 2.69, 26.62], [0.85, 5.38, 26.72], [-0.96, 6.88, 26.91], [-2.97, 3.86, 26.9], [-1.92, 5.34, 28.38], [-0.13, 8.07, 28.34], [-1.79, 9.25, 28.34], [-2.14, 1.51, 28.38], [-3.02, 3.86, 29.7], [-0.93, 6.9, 29.75], [-4.77, 5.38, 29.91], [-1.0, 2.68, 29.99], [1.92, 6.04, 48.37], [1.66, 3.91, 48.88], [0.43, 3.48, 47.07], [-0.13, 1.24, 47.03], [2.27, 6.17, 45.22], [1.69, 3.93, 45.23], [0.43, 3.48, 43.44], [-0.14, 1.24, 43.44], [2.27, 6.17, 41.64], [1.7, 3.93, 41.64], [0.43, 3.48, 39.84], [-0.14, 1.24, 39.84], [2.27, 6.17, 38.04], [1.7, 3.93, 38.04], [0.43, 3.48, 36.28], [-0.14, 1.24, 36.25], [2.27, 6.17, 34.46], [1.73, 3.93, 34.46], [0.11, 3.34, 33.17], [-0.21, 1.23, 32.63], [-3.08, 4.24, 48.37], [0.34, 7.5, 48.88], [-0.88, 7.06, 47.07], [-1.45, 4.83, 47.03], [-2.73, 4.37, 45.22], [0.38, 7.52, 45.23], [-0.88, 7.07, 43.44], [-1.45, 4.83, 43.44], [-2.72, 4.37, 41.64], [0.39, 7.52, 41.64], [-0.88, 7.07, 39.84], [-1.45, 4.83, 39.84], [-2.72, 4.37, 38.04], [0.39, 7.52, 38.04], [-0.88, 7.07, 36.26], [-1.46, 4.83, 36.23], [-2.69, 4.37, 34.4], [0.41, 7.52, 34.43], [-1.16, 6.94, 33.06], [-1.44, 4.81, 32.57], [-4.39, 7.83, 48.37], [-4.66, 5.7, 48.88], [-5.88, 5.27, 47.07], [-2.76, 8.42, 47.03], [-4.04, 7.96, 45.22], [-4.62, 5.72, 45.23], [-5.88, 5.27, 43.44], [-2.77, 8.42, 43.44], [-4.04, 7.96, 41.64], [-4.61, 5.73, 41.64], [-5.88, 5.27, 39.84], [-2.77, 8.42, 39.84], [-4.04, 7.96, 38.04], [-4.61, 5.73, 38.04], [-5.87, 5.27, 36.27], [-2.77, 8.42, 36.24], [-4.04, 7.96, 34.45], [-4.58, 5.74, 34.42], [-6.25, 5.17, 33.16], [-2.77, 8.41, 32.65]], "relaxed_positions_A": [[-2.96, 8.07, 7.12], [-4.8, 5.38, 7.13], [-6.59, 6.89, 7.27], [-4.97, 9.25, 7.27], [-1.98, 5.39, 8.66], [-5.78, 8.07, 8.67], [0.17, 3.86, 8.66], [-4.11, 6.9, 8.66], [-4.94, 9.26, 10.11], [1.01, 1.51, 10.11], [-4.8, 5.38, 10.31], [-2.96, 8.07, 10.42], [-1.97, 5.38, 11.83], [1.84, 2.69, 11.94], [0.02, 4.2, 12.14], [-3.96, 6.57, 12.14], [-2.96, 8.07, 13.58], [-4.8, 5.38, 13.58], [-6.43, 6.53, 13.58], [2.49, 4.24, 13.58], [-3.96, 6.57, 15.02], [0.02, 4.2, 15.02], [1.84, 2.69, 15.23], [-1.97, 5.38, 15.33], [-2.96, 8.07, 16.76], [-4.8, 5.38, 16.87], [1.01, 1.51, 17.07], [-4.95, 9.26, 17.07], [-1.97, 5.38, 18.51], [1.84, 2.69, 18.51], [0.21, 3.84, 18.51], [-4.15, 6.93, 18.51], [-4.95, 9.26, 19.95], [1.01, 1.51, 19.95], [-4.8, 5.38, 20.16], [-2.96, 8.07, 20.27], [-1.97, 5.38, 21.69], [1.84, 2.69, 21.8], [0.02, 4.2, 22.0], [-3.96, 6.57, 22.0], [-2.96, 8.07, 23.44], [-4.8, 5.38, 23.44], [-6.43, 6.53, 23.44], [2.49, 4.24, 23.44], [-3.96, 6.57, 24.88], [0.02, 4.2, 24.88], [1.84, 2.69, 25.09], [-2.0, 5.34, 25.21], [-2.98, 8.07, 26.63], [-4.8, 5.4, 26.75], [0.96, 1.53, 26.89], [-4.97, 9.28, 26.9], [-0.08, 0.06, 28.38], [1.79, 2.72, 28.33], [0.11, 3.9, 28.41], [-4.14, 6.91, 28.37], [2.58, 3.9, 29.69], [-6.6, 6.91, 29.68], [0.9, 5.33, 30.2], [-3.1, 8.16, 29.91], [-0.99, 2.69, 7.12], [0.85, 5.38, 7.13], [-0.94, 6.89, 7.27], [-3.0, 3.87, 7.27], [-0.01, 0.01, 8.66], [-3.81, 2.69, 8.67], [-1.8, 9.24, 8.66], [-2.13, 1.52, 8.66], [-2.97, 3.88, 10.11], [-0.96, 6.89, 10.11], [0.85, 5.38, 10.31], [-0.98, 2.69, 10.42], [3.68, 5.38, 11.83], [-0.13, 8.07, 11.94], [-5.63, 4.2, 12.14], [1.69, 6.57, 12.14], [-0.99, 2.69, 13.58], [0.86, 5.38, 13.58], [-0.78, 6.53, 13.58], [-3.16, 4.24, 13.58], [1.69, 6.57, 15.02], [-5.63, 4.2, 15.02], [-0.13, 8.07, 15.23], [3.68, 5.38, 15.33], [-0.99, 2.69, 16.76], [0.86, 5.38, 16.87], [-0.97, 6.89, 17.07], [-2.98, 3.87, 17.07], [3.68, 5.38, 18.51], [-0.13, 8.07, 18.51], [-1.77, 9.22, 18.51], [-2.18, 1.54, 18.51], [-2.98, 3.87, 19.95], [-0.97, 6.89, 19.95], [0.86, 5.38, 20.16], [-0.99, 2.69, 20.27], [3.68, 5.38, 21.69], [-0.13, 8.07, 21.8], [-5.63, 4.2, 22.0], [1.69, 6.57, 22.0], [-0.99, 2.69, 23.44], [0.86, 5.38, 23.44], [-0.78, 6.53, 23.44], [-3.16, 4.24, 23.44], [1.69, 6.57, 24.88], [-5.63, 4.2, 24.88], [-0.13, 8.07, 25.09], [3.68, 5.39, 25.21], [-1.01, 2.73, 26.63], [0.84, 5.4, 26.76], [-0.96, 6.92, 27.09], [-2.98, 3.88, 26.96], [-1.91, 5.37, 28.53], [-0.15, 8.1, 28.46], [-1.77, 9.23, 28.42], [-2.23, 1.56, 28.5], [-3.09, 3.9, 29.75], [-0.97, 6.91, 30.24], [-4.84, 5.46, 30.06], [-0.98, 2.71, 30.13], [2.07, 5.96, 48.24], [1.81, 3.83, 48.75], [0.59, 3.4, 46.94], [0.02, 1.16, 46.91], [2.42, 6.09, 45.09], [1.85, 3.85, 45.11], [0.58, 3.4, 43.31], [0.01, 1.16, 43.31], [2.43, 6.09, 41.51], [1.86, 3.86, 41.51], [0.58, 3.4, 39.71], [0.01, 1.16, 39.71], [2.43, 6.09, 37.91], [1.86, 3.86, 37.91], [0.56, 3.4, 36.16], [0.01, 1.16, 36.14], [2.34, 6.16, 34.36], [1.87, 3.86, 34.36], [0.27, 3.24, 33.06], [-0.06, 1.13, 32.55], [-2.93, 4.17, 48.24], [0.49, 7.42, 48.75], [-0.73, 6.99, 46.94], [-1.3, 4.75, 46.91], [-2.57, 4.3, 45.09], [0.53, 7.44, 45.11], [-0.73, 6.99, 43.31], [-1.3, 4.75, 43.31], [-2.57, 4.3, 41.51], [0.54, 7.44, 41.51], [-0.73, 6.99, 39.71], [-1.3, 4.75, 39.71], [-2.57, 4.3, 37.91], [0.54, 7.44, 37.91], [-0.68, 7.0, 36.05], [-1.31, 4.76, 36.1], [-2.53, 4.18, 34.28], [0.53, 7.43, 34.22], [-1.2, 6.82, 31.72], [-1.28, 4.61, 32.41], [-4.24, 7.75, 48.24], [-4.5, 5.63, 48.75], [-5.72, 5.19, 46.94], [-2.61, 8.34, 46.91], [-3.89, 7.88, 45.09], [-4.47, 5.64, 45.11], [-5.73, 5.19, 43.31], [-2.62, 8.34, 43.31], [-3.89, 7.88, 41.51], [-4.46, 5.65, 41.51], [-5.73, 5.19, 39.71], [-2.62, 8.34, 39.71], [-3.89, 7.88, 37.91], [-4.46, 5.65, 37.91], [-5.74, 5.18, 36.15], [-2.61, 8.33, 36.13], [-3.91, 7.87, 34.35], [-4.42, 5.64, 34.3], [-6.12, 5.09, 33.08], [-2.69, 8.38, 32.55]], "largest_force_eV_per_A": 0.043}, "notes_on_the_results": {"warnings": ["In the slab of BeSe, the elements' potentials have shifted from the bulk's by amounts that differ by 0.28 eV, and their mean places its edges."]}, "run_times": ["structure search with the learned potential PET-MAD and D3 (180 atoms): 285 s on 16 vCPUs (AMD EPYC).", "r²SCAN+rVV10 potentials and edges of a bulk crystal in our DFT code (12 atoms): 12 s on 16 vCPUs (AMD EPYC).", "HSE06 band edges of a bulk crystal in our DFT code (12 atoms): 115 s on 16 vCPUs (AMD EPYC).", "r²SCAN+rVV10 potentials and edges of a bulk crystal in our DFT code (2 atoms): 5 s on 16 vCPUs (Intel Xeon).", "HSE06 band edges of a bulk crystal in our DFT code (2 atoms): 9 s on 16 vCPUs (AMD EPYC).", "r²SCAN+rVV10 relaxation of a slab in our DFT code, 3 runs (120 to 180 atoms): 440 to 6,141 s each on 16 vCPUs (AMD EPYC).", "r²SCAN+rVV10 single point of a slab in our DFT code, 2 runs (120 to 180 atoms): 192 to 1,478 s each on 16 vCPUs (AMD EPYC).", "r²SCAN+rVV10 relaxation of a slab in our DFT code (60 atoms): 27 s on 16 vCPUs (AMD EPYC).", "r²SCAN+rVV10 single point of a slab in our DFT code (60 atoms): 19 s on 16 vCPUs (AMD EPYC)."]}